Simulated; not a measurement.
{"material": "I4₁/amd YSi₂(103) on Cm ScAl₃N₄(010) [wurtzite (11-20)]", "family": "metals on semiconductors and insulators", "design": {"substrate": "ScAl3N4", "film": "YSi2", "fit": 1}, "method": "One abrupt interface between two stoichiometric slabs in vacuum, at 0 K, with the film strained to the substrate. Indices are on the axes of each space group's standard setting. Each crystal was relaxed beforehand in r²SCAN+rVV10 in VASP. The learned potential PET-MAD ranked its faces and endings, and with D3 chose the arrangement, and but for magnetic metals and some other magnets set the film's thinning and inner displacements and each slab's far face, which DFT holds as they are. r²SCAN+rVV10 in our DFT code (PAW, 480 eV, dipole correction) relaxed up to 6 Å on each side of the interface, and the same atoms of each slab alone, for up to three pairs of endings. The values are those of the pair with the highest work of separation less the cost of its two cuts, which is the potential's less what the bare slabs gain in DFT. Band edges are those of the unstrained bulk crystals in HSE06, plus any spin–orbit shift from r²SCAN in VASP, lined up by the atoms' potentials in each slab's middle, and followed to the interface along any field there.", "check_against_measurements": {"summary": "The barriers were compared with published measurements on 249 pairs, whatever face was measured and with a pair's two barriers related by its measured gap, and were 0.45 eV off for electrons and 0.53 for holes (root mean square), with the largest misses on wide gaps. Their differences between two substrates under one metal beat predicting none, though for electrons only narrowly without the gaps of over 5 eV, but those between two metals on one substrate didn't: they were 0.44 eV off against 0.38, though 70% of those measured at 0.2 eV or more had the right sign. The works were compared with those of 62 pairs, mostly from liquid drops on ceramics or glass and then raised by 28% (the median by which the solid metals' calculated surface energies exceed their liquids' measured surface tensions), and were 0.76 J/m² too high on average, most of all on nitrides, SiC and diamond, and their differences were worse than predicting none (1.04 against 0.54 J/m²). The dipole is unchecked. Where two metals' barriers were calculated to differ by 0.65 eV or more, the measured difference was typically a third of that, so a ranking of metals is the calculation's, and may not hold in real contacts. The 25 electron barriers that were calculated at 0.6 eV or less, with 1.5 eV or more for holes, were 0.5 eV too low on average. About a fifth of the library was added after this comparison: most of its magnets, ordered alloys and semimetals, every crystal of over 24 atoms, and those with Pr, Nd or a noble gas. Eleven electron barriers with those metals, seven of them Cr's, were then 0.77 eV off, or 0.43 without Cr on BN, which was 2.2 eV too low. Three more were stopped unfinished.", "properties": {"electron barrier": {"bar": "missed, with an error in a change of substrate of 0.63 eV, against a bar of 0.40 and 1.31 for predicting no change", "least_change_taken_as_resolved": "0.65 eV"}, "hole barrier": {"bar": "missed, with an error in a change of substrate of 0.80 eV, against a bar of 0.40 and 1.71 for predicting no change", "least_change_taken_as_resolved": "0.8 eV"}}, "failed": {"a barrier's change between two metals on one substrate": "an error of 0.44 eV, against a bar of 0.40 and 0.38 for predicting no change", "work of separation": "an error in a change of 1.04 J/m², against a bar of 0.45 and 0.54 for predicting no change"}}, "known_limit": "Against measurements of liquid metals on crystals with a gap, this method's works of separation did worse than predicting no change. They are those of ideal, clean faces, and can be many times the measured ones, above all on diamond, SiC and nitrides. Our DFT code often warns that a k-mesh, which is shifted off Γ, lacks the crystal's symmetry. For 107 bulk crystals with that warning, the HSE06 gaps were within 0.1 eV of VASP's. Its effect on the slabs is untested.", "warnings": ["ScAl₃N₄ is a small ordered cell, which stands for a crystal whose mixed atoms are usually disordered. Its gap and band edges may differ from a random one's by a few tenths of an eV.", "Nothing tests how far the two crystals would react in time, or whether this interface could be grown. Other faces, endings or oxygen contents can give very different values."], "caution": "Some of these results are doubtful; see the notes after them.", "substrate": {"formula": "ScAl3N4", "space_group": "Cm", "lattice_lengths_A": [11.554, 3.202, 5.592], "face": "(010)", "cells_in_the_ending": 1, "outer_planes_before_relaxing": "ScAl₃N₄, ScAl₃N₄ at 1.6 Å", "on_the_relaxed_bare_face": "each element's outermost atom lies at a depth of 0.0 Å for Sc, 0.1 Å for N and 0.4 Å for Al", "hse06_gap_eV": 5.04, "r2scan_rvv10_gap_without_spin_orbit_coupling_eV": 4.23, "spin_orbit_coupling_included": false, "bare_ionisation_energy_eV": 6.02, "bare_electron_affinity_eV": 0.98}, "film": {"formula": "YSi2", "space_group": "I4_1/amd", "lattice_lengths_A": [3.953, 3.953, 14.593], "face": "(103)", "cells_in_the_ending": 1, "outer_planes_before_relaxing": "Si, YSi at 0.8 Å, YSi at 1.6 Å, Si at 2.3 Å", "on_the_relaxed_bare_face": "each element's outermost atom lies at a depth of 0.0 Å for Si and 0.8 Å for Y", "note": "The lattice lengths are the unstrained crystal's, and the bare levels the strained film's.", "bare_work_function_eV": 4.33}, "fit": "3 cells of YSi₂(103) on 2 of ScAl₃N₄(010), with [33-1] along [001], in 113.1 Å² and 264 atoms; the film is strained by +4.6% and −3.1% in the plane and −0.1% along its normal", "values": {"electron_barrier_eV": 1.78, "hole_barrier_eV": 3.26, "work_of_separation_J_per_m2": 1.38, "shortest_distance_across_A": 1.79, "interface_dipole_eV": 1.57}, "standard_errors": {}, "definitions": {"electron_barrier_eV": "The substrate's conduction edge less the Fermi level.", "hole_barrier_eV": "The Fermi level less the substrate's valence edge.", "work_of_separation_J_per_m2": "The energy to part the interface into two relaxed slabs, with the film still strained.", "shortest_distance_across_A": "The shortest distance between an atom of the substrate and one of the film.", "interface_dipole_eV": "How far joining raises the film's levels against the substrate's, from where a common vacuum level puts them."}, "search": ["the learned potential PET-MAD, with D3's dispersion, relaxed 32 placings, and has a work of separation of 1.53 J/m² for this one", "ScAl₃N₄ ends, before relaxing and in one cell of its face, in ScAl₃N₄, ScAl₃N₄ at 1.6 Å", "YSi₂ ends, before relaxing and in one cell of its face, in Si, YSi at 0.8 Å, YSi at 1.6 Å, Si at 2.3 Å", "ScAl₃N₄'s indices are on its ordered cell's axes, and its (010) is the (11-20) face of its parent wurtzite"], "other_endings": [], "bonding": "shortest distance across 1.79 Å (Si–N, the film's atom first); contacts within 1.17 times their covalent radii and 0.7 Å of both atoms' shortest: Si–N 4.4 per nm² at 1.79–1.97 Å, Y–N 2.7 per nm² at 2.30–2.46 Å, Si–Al 4.4 per nm² at 2.42–2.62 Å, Si–Sc 0.9 per nm² at 2.93 Å, Y–Sc 1.8 per nm² at 3.06–3.14 Å, Y–Al 0.9 per nm² at 3.17 Å", "structure": {"cell_A": [[-11.184, 0.0, 0.0], [-5.592, -10.111, 0.0], [0.0, 0.0, 44.8]], "symbols": "Sc Al Al Al N N N N Sc Al Al Al N N N N Sc Al Al Al N N N N Sc Al Al Al N N N N Sc Al Al Al N N N N Sc Al Al Al N N N N Sc Al Al Al N N N N Sc Al Al Al N N N N Sc Al Al Al N N N N Sc Al Al Al N N N N Sc Al Al Al N N N N Sc Al Al Al N N N N Sc Al Al Al N N N N Sc Al Al Al N N N N Sc Al Al Al N N N N Sc Al Al Al N N N N Sc Al Al Al N N N N Sc Al Al Al N N N N Sc Al Al Al N N N N Sc Al Al Al N N N N Sc Al Al Al N N N N Sc Al Al Al N N N N Sc Al Al Al N N N N Sc Al Al Al N N N N Si Si Y Y Si Si Si Si Y Y Si Si Si Si Y Y Si Si Si Si Y Y Si Si Si Si Y Y Si Si Si Si Y Y Si Si Si Si Y Y Si Si Si Si Y Y Si Si Si Si Y Y Si Si Si Si Y Y Si Si Si Si Y Y Si Si Si Si Y Y Si Si", "substrate_atoms": 192, "positions_from_the_learned_potential_A": [[-8.47, -5.12, 7.06], [-6.7, -7.4, 7.63], [-8.17, -9.98, 7.51], [-6.78, -2.45, 7.54], [-6.54, -5.64, 7.34], [-8.33, -8.18, 7.42], [-6.63, -0.71, 7.14], [-8.41, -3.18, 7.42], [-11.16, -0.05, 8.73], [-9.32, -2.51, 8.87], [-11.2, -5.01, 8.83], [-9.35, -7.56, 8.88], [-9.18, -0.6, 8.87], [-11.18, -3.05, 8.88], [-9.46, -5.7, 8.75], [-11.18, -8.08, 8.93], [-8.41, -5.07, 10.41], [-6.5, -7.5, 10.52], [-8.34, -10.08, 10.48], [-6.55, -2.51, 10.5], [-6.41, -5.59, 10.47], [-8.36, -8.1, 10.48], [-6.6, -0.63, 10.41], [-8.4, -2.99, 10.5], [-11.18, -0.0, 12.06], [-9.28, -2.43, 12.06], [-11.15, -5.0, 12.06], [-9.32, -7.57, 12.06], [-9.19, -0.53, 12.06], [-11.14, -3.04, 12.06], [-9.43, -5.7, 12.06], [-11.18, -8.03, 12.06], [-8.39, -5.06, 13.66], [-6.48, -7.49, 13.66], [-8.35, -10.06, 13.66], [-6.53, -2.51, 13.66], [-6.39, -5.58, 13.66], [-8.35, -8.1, 13.66], [-6.63, -0.64, 13.66], [-8.39, -2.98, 13.66], [-11.18, -0.0, 15.26], [-9.28, -2.43, 15.26], [-11.15, -5.0, 15.26], [-9.32, -7.57, 15.26], [-9.19, -0.53, 15.26], [-11.14, -3.04, 15.26], [-9.43, -5.7, 15.26], [-11.18, -8.03, 15.26], [-8.39, -5.06, 16.86], [-6.48, -7.49, 16.86], [-8.35, -10.06, 16.86], [-6.53, -2.51, 16.86], [-6.39, -5.58, 16.86], [-8.35, -8.1, 16.86], [-6.63, -0.64, 16.86], [-8.39, -2.98, 16.86], [-11.18, -0.0, 18.47], [-9.28, -2.43, 18.47], [-11.15, -5.0, 18.47], [-9.32, -7.57, 18.47], [-9.19, -0.53, 18.47], [-11.14, -3.04, 18.47], [-9.43, -5.7, 18.47], [-11.18, -8.03, 18.47], [-8.4, -5.07, 20.09], [-6.49, -7.5, 20.04], [-8.34, -10.06, 20.04], [-6.53, -2.5, 20.03], [-6.41, -5.6, 20.05], [-8.36, -8.1, 20.06], [-6.63, -0.63, 20.09], [-8.39, -2.99, 20.06], [-11.18, -0.02, 21.7], [-9.28, -2.46, 21.63], [-11.15, -5.01, 21.65], [-9.34, -7.54, 21.61], [-9.19, -0.55, 21.67], [-11.14, -3.05, 21.66], [-9.42, -5.68, 21.76], [-11.2, -8.03, 21.63], [-8.42, -5.13, 23.45], [-6.51, -7.56, 23.26], [-8.34, -10.05, 23.17], [-6.57, -2.47, 23.14], [-6.45, -5.66, 23.18], [-8.37, -8.12, 23.19], [-6.66, -0.61, 23.32], [-8.36, -3.03, 23.24], [-0.12, -0.14, 25.04], [-9.25, -2.44, 24.74], [-11.14, -5.09, 24.8], [-9.45, -7.64, 24.68], [-9.23, -0.55, 24.81], [-11.03, -3.13, 24.75], [-9.49, -5.85, 25.11], [-11.33, -8.08, 24.68], [-2.88, -5.12, 7.06], [-12.29, -7.4, 7.63], [-13.76, -9.98, 7.51], [-12.37, -2.45, 7.54], [-12.13, -5.64, 7.34], [-13.92, -8.18, 7.42], [-1.04, -0.71, 7.14], [-2.81, -3.18, 7.42], [-5.57, -0.05, 8.73], [-3.72, -2.51, 8.87], [-5.61, -5.01, 8.83], [-14.95, -7.56, 8.88], [-3.59, -0.6, 8.87], [-5.59, -3.05, 8.88], [-3.86, -5.7, 8.75], [-5.59, -8.08, 8.93], [-2.82, -5.07, 10.41], [-12.09, -7.5, 10.52], [-13.94, -10.08, 10.48], [-12.14, -2.51, 10.5], [-12.0, -5.59, 10.47], [-13.96, -8.1, 10.48], [-1.01, -0.63, 10.41], [-2.81, -2.99, 10.5], [-5.59, -0.0, 12.06], [-3.69, -2.43, 12.06], [-5.56, -5.0, 12.06], [-14.91, -7.57, 12.06], [-3.59, -0.53, 12.06], [-5.55, -3.04, 12.06], [-3.83, -5.7, 12.06], [-5.59, -8.03, 12.06], [-13.98, -5.06, 13.66], [-12.07, -7.49, 13.66], [-13.94, -10.06, 13.66], [-12.12, -2.51, 13.66], [-11.98, -5.58, 13.66], [-13.94, -8.1, 13.66], [-1.04, -0.64, 13.66], [-2.79, -2.98, 13.66], [-5.59, -0.0, 15.26], [-3.69, -2.43, 15.26], [-5.56, -5.0, 15.26], [-14.91, -7.57, 15.26], [-3.59, -0.53, 15.26], [-5.55, -3.04, 15.26], [-3.83, -5.7, 15.26], [-5.59, -8.03, 15.26], [-13.98, -5.06, 16.86], [-12.07, -7.49, 16.86], [-13.94, -10.06, 16.86], [-12.12, -2.51, 16.86], [-11.98, -5.58, 16.86], [-13.94, -8.1, 16.86], [-1.04, -0.64, 16.86], [-2.79, -2.98, 16.86], [-5.59, -0.0, 18.47], [-3.69, -2.43, 18.47], [-5.56, -5.0, 18.47], [-14.91, -7.57, 18.47], [-3.59, -0.53, 18.47], [-5.55, -3.04, 18.47], [-3.83, -5.7, 18.47], [-5.59, -8.03, 18.47], [-13.98, -5.07, 20.08], [-12.09, -7.49, 20.03], [-13.95, -10.06, 20.06], [-12.12, -2.51, 20.04], [-11.99, -5.58, 20.07], [-13.96, -8.09, 20.08], [-1.03, -0.64, 20.09], [-2.78, -2.99, 20.05], [-11.18, -10.11, 21.68], [-3.69, -2.46, 21.59], [-5.58, -5.02, 21.62], [-14.97, -7.54, 21.64], [-3.6, -0.56, 21.63], [-5.56, -3.05, 21.62], [-3.84, -5.67, 21.73], [-5.61, -8.06, 21.65], [-2.83, -5.09, 23.39], [-12.18, -7.49, 23.14], [-13.97, -10.01, 23.23], [-12.11, -2.54, 23.22], [-12.02, -5.6, 23.25], [-14.02, -8.07, 23.28], [-1.04, -0.68, 23.35], [-2.75, -3.01, 23.2], [-5.7, -0.09, 25.02], [-3.74, -2.38, 24.61], [-5.58, -4.95, 24.62], [-15.07, -7.54, 24.82], [-3.68, -0.5, 24.71], [-5.5, -3.03, 24.58], [-3.96, -5.69, 24.99], [-5.64, -8.2, 24.84], [-7.31, -3.02, 37.74], [-3.71, -5.26, 37.16], [-10.09, -3.62, 36.93], [-6.59, -5.72, 36.3], [-14.87, -7.49, 36.4], [-7.64, -2.85, 35.48], [-9.65, -1.65, 34.76], [-6.09, -3.81, 33.98], [-3.23, -5.53, 34.0], [-8.95, -4.33, 33.19], [-6.06, -6.05, 33.24], [-10.02, -1.47, 32.48], [-4.5, -7.01, 31.74], [-8.46, -2.48, 31.01], [-5.58, -4.18, 31.06], [-11.33, -2.9, 30.2], [-8.45, -4.68, 30.09], [-4.75, -6.92, 29.41], [-6.67, -5.66, 28.78], [-10.71, -0.97, 27.79], [-8.13, -2.61, 28.06], [-3.9, -5.18, 27.19], [-10.94, -3.11, 26.63], [-6.91, -4.8, 26.67], [-9.17, -6.39, 37.74], [-5.57, -8.63, 37.16], [-11.95, -6.99, 36.93], [-8.45, -9.09, 36.3], [-11.14, -0.74, 36.4], [-9.5, -6.22, 35.48], [-11.51, -5.02, 34.76], [-7.96, -7.18, 33.98], [-5.1, -8.9, 34.0], [-10.81, -7.7, 33.19], [-7.93, -9.42, 33.24], [-11.89, -4.84, 32.48], [-0.77, -0.27, 31.74], [-10.32, -5.77, 30.95], [-7.42, -7.49, 31.0], [-13.09, -6.37, 30.08], [-10.27, -7.98, 30.13], [-1.13, -0.03, 29.42], [-8.68, -8.97, 28.68], [-12.21, -5.09, 27.24], [-9.5, -6.1, 27.48], [-6.29, -8.09, 27.15], [-11.86, -7.52, 26.28], [-8.88, -9.44, 26.26], [-11.04, -9.76, 37.74], [-1.85, -1.89, 37.16], [-8.22, -0.25, 36.93], [-4.72, -2.35, 36.3], [-13.0, -4.12, 36.4], [-11.37, -9.59, 35.48], [-13.38, -8.39, 34.76], [-4.23, -0.44, 33.98], [-1.37, -2.16, 34.0], [-7.08, -0.96, 33.19], [-4.2, -2.68, 33.24], [-13.75, -8.21, 32.48], [-2.64, -3.64, 31.74], [-12.13, -9.17, 30.98], [-3.69, -0.76, 31.0], [-14.98, -9.68, 30.19], [-6.56, -1.34, 30.29], [-2.97, -3.56, 29.49], [-5.0, -2.41, 28.87], [-13.98, -8.07, 27.21], [-11.49, -9.76, 28.11], [-2.56, -1.67, 27.45], [-8.68, -0.24, 26.5], [-5.53, -2.72, 26.47]], "relaxed_positions_A": [[-8.47, -5.12, 7.06], [-6.7, -7.4, 7.63], [-8.17, -9.98, 7.51], [-6.78, -2.45, 7.54], [-6.54, -5.64, 7.34], [-8.33, -8.18, 7.42], [-6.63, -0.71, 7.14], [-8.41, -3.18, 7.42], [-11.16, -0.05, 8.73], [-9.32, -2.51, 8.87], [-11.2, -5.01, 8.83], [-9.35, -7.56, 8.88], [-9.18, -0.6, 8.87], [-11.18, -3.05, 8.88], [-9.46, -5.7, 8.75], [-11.18, -8.08, 8.93], [-8.41, -5.07, 10.41], [-6.5, -7.5, 10.52], [-8.34, -10.08, 10.48], [-6.55, -2.51, 10.5], [-6.41, -5.59, 10.47], [-8.36, -8.1, 10.48], [-6.6, -0.63, 10.41], [-8.4, -2.99, 10.5], [-11.18, -0.0, 12.06], [-9.28, -2.43, 12.06], [-11.15, -5.0, 12.06], [-9.32, -7.57, 12.06], [-9.19, -0.53, 12.06], [-11.14, -3.04, 12.06], [-9.43, -5.7, 12.06], [-11.18, -8.03, 12.06], [-8.39, -5.06, 13.66], [-6.48, -7.49, 13.66], [-8.35, -10.06, 13.66], [-6.53, -2.51, 13.66], [-6.39, -5.58, 13.66], [-8.35, -8.1, 13.66], [-6.63, -0.64, 13.66], [-8.39, -2.98, 13.66], [-11.18, -0.0, 15.26], [-9.28, -2.43, 15.26], [-11.15, -5.0, 15.26], [-9.32, -7.57, 15.26], [-9.19, -0.53, 15.26], [-11.14, -3.04, 15.26], [-9.43, -5.7, 15.26], [-11.18, -8.03, 15.26], [-8.39, -5.06, 16.86], [-6.48, -7.49, 16.86], [-8.35, -10.06, 16.86], [-6.53, -2.51, 16.86], [-6.39, -5.58, 16.86], [-8.35, -8.1, 16.86], [-6.63, -0.64, 16.86], [-8.39, -2.98, 16.86], [-11.18, -0.0, 18.47], [-9.28, -2.43, 18.47], [-11.15, -5.0, 18.47], [-9.32, -7.57, 18.47], [-9.19, -0.53, 18.47], [-11.14, -3.04, 18.47], [-9.43, -5.7, 18.47], [-11.18, -8.03, 18.47], [-8.4, -5.08, 20.11], [-6.49, -7.5, 20.06], [-8.35, -10.06, 20.05], [-6.54, -2.5, 20.04], [-6.41, -5.59, 20.05], [-8.36, -8.09, 20.06], [-6.63, -0.62, 20.09], [-8.39, -3.0, 20.06], [-11.19, -0.03, 21.72], [-9.29, -2.47, 21.65], [-11.15, -5.01, 21.67], [-9.35, -7.54, 21.63], [-9.2, -0.55, 21.66], [-11.15, -3.05, 21.66], [-9.42, -5.67, 21.78], [-11.21, -8.05, 21.62], [-8.43, -5.15, 23.51], [-6.52, -7.56, 23.27], [-8.36, -10.06, 23.17], [-6.59, -2.48, 23.16], [-6.46, -5.66, 23.18], [-8.38, -8.13, 23.18], [-6.7, -0.62, 23.32], [-8.38, -3.05, 23.24], [-0.18, -0.13, 25.05], [-9.26, -2.45, 24.77], [-11.17, -5.12, 24.83], [-9.46, -7.68, 24.71], [-9.3, -0.56, 24.77], [-11.04, -3.15, 24.78], [-9.52, -5.89, 25.13], [-11.32, -8.13, 24.67], [-2.88, -5.12, 7.06], [-12.29, -7.4, 7.63], [-13.76, -9.98, 7.51], [-12.37, -2.45, 7.54], [-12.13, -5.64, 7.34], [-13.92, -8.18, 7.42], [-1.04, -0.71, 7.14], [-2.81, -3.18, 7.42], [-5.57, -0.05, 8.73], [-3.72, -2.51, 8.87], [-5.61, -5.01, 8.83], [-14.95, -7.56, 8.88], [-3.59, -0.6, 8.87], [-5.59, -3.05, 8.88], [-3.86, -5.7, 8.75], [-5.59, -8.08, 8.93], [-2.82, -5.07, 10.41], [-12.09, -7.5, 10.52], [-13.94, -10.08, 10.48], [-12.14, -2.51, 10.5], [-12.0, -5.59, 10.47], [-13.96, -8.1, 10.48], [-1.01, -0.63, 10.41], [-2.81, -2.99, 10.5], [-5.59, -0.0, 12.06], [-3.69, -2.43, 12.06], [-5.56, -5.0, 12.06], [-14.91, -7.57, 12.06], [-3.59, -0.53, 12.06], [-5.55, -3.04, 12.06], [-3.83, -5.7, 12.06], [-5.59, -8.03, 12.06], [-13.98, -5.06, 13.66], [-12.07, -7.49, 13.66], [-13.94, -10.06, 13.66], [-12.12, -2.51, 13.66], [-11.98, -5.58, 13.66], [-13.94, -8.1, 13.66], [-1.04, -0.64, 13.66], [-2.79, -2.98, 13.66], [-5.59, -0.0, 15.26], [-3.69, -2.43, 15.26], [-5.56, -5.0, 15.26], [-14.91, -7.57, 15.26], [-3.59, -0.53, 15.26], [-5.55, -3.04, 15.26], [-3.83, -5.7, 15.26], [-5.59, -8.03, 15.26], [-13.98, -5.06, 16.86], [-12.07, -7.49, 16.86], [-13.94, -10.06, 16.86], [-12.12, -2.51, 16.86], [-11.98, -5.58, 16.86], [-13.94, -8.1, 16.86], [-1.04, -0.64, 16.86], [-2.79, -2.98, 16.86], [-5.59, -0.0, 18.47], [-3.69, -2.43, 18.47], [-5.56, -5.0, 18.47], [-14.91, -7.57, 18.47], [-3.59, -0.53, 18.47], [-5.55, -3.04, 18.47], [-3.83, -5.7, 18.47], [-5.59, -8.03, 18.47], [-13.99, -5.08, 20.1], [-12.09, -7.49, 20.04], [-13.95, -10.06, 20.07], [-12.12, -2.51, 20.06], [-11.98, -5.59, 20.07], [-13.96, -8.08, 20.08], [-1.03, -0.63, 20.09], [-2.78, -3.01, 20.04], [-11.19, -10.13, 21.72], [-3.69, -2.46, 21.61], [-5.59, -5.01, 21.64], [-14.97, -7.54, 21.66], [-3.61, -0.56, 21.61], [-5.57, -3.04, 21.62], [-3.84, -5.67, 21.73], [-5.62, -8.07, 21.65], [-2.84, -5.11, 23.43], [-12.18, -7.51, 23.16], [-14.0, -10.01, 23.24], [-12.12, -2.56, 23.26], [-12.03, -5.61, 23.25], [-14.03, -8.08, 23.26], [-1.06, -0.69, 23.34], [-2.77, -3.03, 23.2], [-5.72, -0.14, 25.05], [-3.75, -2.4, 24.65], [-5.6, -4.98, 24.66], [-15.07, -7.56, 24.86], [-3.7, -0.52, 24.68], [-5.51, -3.05, 24.58], [-3.97, -5.71, 25.01], [-5.65, -8.21, 24.83], [-7.27, -3.03, 37.78], [-3.67, -5.26, 37.19], [-10.05, -3.63, 36.96], [-6.55, -5.73, 36.34], [-14.83, -7.49, 36.43], [-7.6, -2.86, 35.51], [-9.61, -1.66, 34.79], [-6.06, -3.82, 34.01], [-3.2, -5.54, 34.04], [-8.91, -4.34, 33.22], [-6.02, -6.06, 33.28], [-9.99, -1.48, 32.51], [-4.46, -7.02, 31.77], [-8.44, -2.48, 31.01], [-5.53, -4.2, 31.11], [-11.29, -2.93, 30.26], [-8.39, -4.7, 30.14], [-4.65, -6.94, 29.44], [-6.6, -5.7, 28.79], [-10.74, -0.99, 27.78], [-8.13, -2.61, 28.05], [-3.93, -5.18, 27.25], [-10.93, -3.19, 26.68], [-6.9, -4.81, 26.69], [-9.13, -6.4, 37.78], [-5.54, -8.64, 37.19], [-11.92, -7.0, 36.96], [-8.41, -9.1, 36.34], [-11.1, -0.75, 36.43], [-9.46, -6.23, 35.51], [-11.47, -5.03, 34.79], [-7.92, -7.19, 34.01], [-5.06, -8.91, 34.04], [-10.77, -7.71, 33.22], [-7.89, -9.43, 33.28], [-11.85, -4.85, 32.51], [-0.73, -0.28, 31.77], [-10.3, -5.79, 30.93], [-7.36, -7.5, 31.03], [-13.06, -6.33, 30.17], [-10.18, -8.04, 30.16], [-1.06, -0.07, 29.45], [-8.61, -9.04, 28.67], [-12.25, -5.12, 27.22], [-9.5, -6.13, 27.55], [-6.23, -8.13, 27.22], [-11.84, -7.62, 26.31], [-8.83, -9.5, 26.22], [-11.0, -9.77, 37.78], [-1.81, -1.89, 37.19], [-8.19, -0.26, 36.96], [-4.68, -2.36, 36.34], [-12.97, -4.12, 36.43], [-11.33, -9.6, 35.51], [-13.34, -8.4, 34.79], [-4.19, -0.45, 34.01], [-1.33, -2.17, 34.04], [-7.05, -0.97, 33.22], [-4.16, -2.69, 33.28], [-13.71, -8.22, 32.51], [-2.6, -3.65, 31.77], [-12.09, -9.17, 30.99], [-3.64, -0.8, 31.02], [-14.94, -9.69, 30.24], [-6.53, -1.34, 30.3], [-2.96, -3.58, 29.54], [-5.0, -2.47, 28.86], [-14.03, -8.15, 27.19], [-11.43, -9.78, 28.14], [-2.54, -1.71, 27.5], [-8.72, -0.29, 26.47], [-5.55, -2.69, 26.46]], "largest_force_eV_per_A": 0.059}, "notes_on_the_results": {"warnings": ["The joined cell has rearranged, moving an atom of Si in YSi₂ by 1.3 Å, and another search could end elsewhere."]}, "run_times": ["structure search with the learned potential PET-MAD and D3 (264 atoms): 625 s on 16 vCPUs (AMD EPYC).", "r²SCAN+rVV10 potentials and edges of a bulk crystal in our DFT code (8 atoms): 4 s on 16 vCPUs (AMD EPYC).", "HSE06 band edges of a bulk crystal in our DFT code (8 atoms): 8 s on 16 vCPUs (AMD EPYC).", "r²SCAN+rVV10 relaxation of a slab in our DFT code, 3 runs (72 to 264 atoms): 60 to 697 s each on 16 vCPUs (AMD EPYC).", "r²SCAN+rVV10 single point of a slab in our DFT code (264 atoms): 242 s on 60 vCPUs (AMD EPYC).", "r²SCAN+rVV10 single point of a slab in our DFT code, 2 runs (72 to 192 atoms): 52 to 141 s each on 16 vCPUs (AMD EPYC)."]}